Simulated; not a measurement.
{"property": "wetting of a surface by a metal: the energies of its first pseudomorphic layers", "metal": "Al", "substrate": "bare MgO(100)", "series": ["Whole layers on bare MgO(100), by the metal", "Whole layers of Al, by the substrate"], "slab": "The slab was cut from the bulk crystal, with 3 planes, of which the lowest is held. Its back is bare and relaxed. Its cell has 6 atoms.", "method": "Plane-wave PAW DFT in our DFT code, with a dipole correction, a 16×16 k-mesh shifted off Γ and 0.15 eV of Gaussian smearing, from which the energies are extrapolated to none. r²SCAN+rVV10 (cutoff 570 eV) chose the structures. PBEsol (510 eV) and rev-vdW-DF2 (510 eV) relaxed those again wherever they give a value, with no wider search. All are on r²SCAN+rVV10's lattice. r²SCAN+rVV10 in VASP (600 eV) gives single points on r²SCAN+rVV10's structures, for which two starts of the spins were tried. In our DFT code each final energy had a search for lower electronic states with collinear spins, which doesn't try every magnetic order. There is no spin–orbit, zero-point or thermal term, and no vibrations were calculated. The free atom is in each method's lowest state, which needn't be the real atom's.", "search": "Each layer has one atom in the face's smallest cell. It was relaxed from several symmetric places on each of the lowest stacks so far. Each method then relaxed the best again from a shifted start with no symmetry, while the other places may be saddles. The face's smallest cell allows nothing with a longer period, such as a slightly denser or looser layer, a dislocation, a ripple, or an alloy or antiferromagnetic order within a layer, any of which could lie lower. The clean face is unreconstructed too, which favours wetting where the real one reconstructs.", "definitions": "A layer's energy is the best stack's with it less the best without it, for each atom, over the unstrained bulk metal. If the first is negative, a whole layer is lower than large islands on this bare surface, so the metal wets it in equilibrium. If it's positive, this pseudomorphic layer alone doesn't wet.", "known_errors": "This method missed our own mark against measurements. In r²SCAN+rVV10 the first layer's sign gave the observed growth in 29 of 35 pairs, and wrongly said 'wets' in 1 and 'does not wet' in 5, while guessing that metals alone are wetted gets 29. Most of the latter misses are cobalt's. Real growth needn't be in equilibrium, and no nitride or carbide was among those pairs. On twelve of their own faces, metals' layers, which should be zero, were within 0.04 eV of it (about 1% of their cohesive energies). The smallest cell can hold a layer that isn't stable. ", "doubts": ["Some of these results are doubtful; see the notes after them."], "layers'_energies_over_the_bulk_metal_eV": {"layer 1": {"r²SCAN+rVV10": 0.94, "PBEsol": 0.86, "rev-vdW-DF2": 0.78}, "layer 2": {"r²SCAN+rVV10": 0.14, "PBEsol": 0.12, "rev-vdW-DF2": 0.12}, "layer 3": {"r²SCAN+rVV10": 0.07, "PBEsol": 0.06, "rev-vdW-DF2": 0.05}}, "agreement_on_the_sign": {"layer 1": "all 3 methods agree", "layer 2": "all 3 methods agree", "layer 3": "all 3 methods agree"}, "first_layer's_change_of_the_surface_energy_J_per_m2": {"r²SCAN+rVV10": 1.72, "PBEsol": 1.57, "rev-vdW-DF2": 1.43}, "first_layer's_binding_against_free_atoms_eV": {"r²SCAN+rVV10": 2.8, "PBEsol": 2.94, "rev-vdW-DF2": 2.56, "r²SCAN+rVV10 in VASP": 2.81}, "free_atom's_unpaired_electrons": {"r²SCAN+rVV10": 1.0, "PBEsol": 1.0, "rev-vdW-DF2": 1.0, "r²SCAN+rVV10 in VASP": 1.0}, "bulk_metal_cohesive_energy_eV": {"r²SCAN+rVV10": 3.74, "PBEsol": 3.81, "rev-vdW-DF2": 3.35}, "in_r²SCAN+rVV10": {"surface_cell_ang": [[2.966, 0.0], [0.0, 2.966]], "bulk_metal": "fcc, with a = 3.990 Å", "principal_strains_of_the_layers_percent": {"against its own fcc (100)": [5.2, 5.2]}, "clean_slab": {"highest_filled_and_lowest_empty_level_on_the_mesh_from_the_vacuum_eV": [-5.48, -1.31]}, "with 1 layer": {"neighbours_beneath_from_the_first_layer_up": ["1 O at 2.17 Å, and straight above O at a depth of 2.17 Å"], "top_layer's_other_places_over_this_one_eV": {"2 O at 3.49 Å and 2 Mg at 3.51 Å": 0.34, "1 Mg at 3.67 Å and 4 O at 4.20 Å, and straight above Mg at a depth of 3.67 Å": 0.4}, "bader_charges_from_the_first_layer_up_e": [0.09], "Hirshfeld_moments_from_the_first_layer_up_muB": [0.0], "work_function_eV": 3.72, "atoms_ang": ["O 0.000 0.000 2.000", "Mg 1.483 1.483 2.040", "Mg 0.000 0.000 4.110", "O 1.483 1.483 4.136", "Mg 1.483 1.483 6.251", "O 0.000 0.000 6.217", "Al 0.000 0.000 8.390"]}, "with 2 layers": {"neighbours_beneath_from_the_first_layer_up": ["1 O at 2.16 Å, and straight above O at a depth of 2.16 Å", "4 Al at 2.77 Å, and straight above Mg at a depth of 3.96 Å"], "bader_charges_from_the_first_layer_up_e": [-0.03, 0.14], "Hirshfeld_moments_from_the_first_layer_up_muB": [0.0, 0.0], "work_function_eV": 4.27, "atoms_ang": ["O 0.000 0.000 2.000", "Mg 1.483 1.483 2.040", "Mg 0.000 0.000 4.106", "O 1.483 1.483 4.136", "Mg 1.483 1.483 6.245", "O 0.000 0.000 6.227", "Al 0.000 0.000 8.391", "Al 1.483 1.483 10.205"]}, "with 3 layers": {"neighbours_beneath_from_the_first_layer_up": ["1 O at 2.26 Å, and straight above O at a depth of 2.26 Å", "4 Al at 2.79 Å, and straight above Mg at a depth of 4.06 Å", "4 Al at 2.82 Å, and straight above Al at a depth of 3.71 Å"], "bader_charges_from_the_first_layer_up_e": [-0.09, 0.17, 0.0], "Hirshfeld_moments_from_the_first_layer_up_muB": [0.0, 0.0, 0.0], "work_function_eV": 4.4, "atoms_ang": ["O 0.000 0.000 2.000", "Mg 1.483 1.483 2.040", "Mg 0.000 0.000 4.113", "O 1.483 1.483 4.131", "Mg 1.483 1.483 6.252", "O 0.000 0.000 6.222", "Al 0.000 0.000 8.478", "Al 1.483 1.483 10.311", "Al 2.966 2.966 12.190"]}}, "notes_on_the_results": {"doubts": ["With the stack of 3, a layer moved from r²SCAN+rVV10's structure by 0.3 Å in rev-vdW-DF2, so that energy is of another structure, which also affects any that is counted from it."]}, "run_times": ["r²SCAN+rVV10 relaxation of a clean slab in our DFT code (6 atoms): 30 s on 16 vCPUs (AMD EPYC).", "r²SCAN+rVV10 relaxation of whole layers, with the search for lower states, in our DFT code, 11 runs (7 to 9 atoms): 38 to 102 s each on 8 vCPUs (AMD EPYC).", "r²SCAN+rVV10 relaxation of whole layers from a shifted start, with no symmetry, in our DFT code, 7 runs (7 to 9 atoms): 22 to 56 s each on 8 vCPUs (AMD EPYC).", "PBEsol relaxation of a clean slab in our DFT code (6 atoms): 5 s on 16 vCPUs (AMD EPYC).", "PBEsol relaxation of whole layers, with the search for lower states, in our DFT code, 3 runs (7 to 9 atoms): 20 to 24 s each on 8 vCPUs (AMD EPYC).", "PBEsol relaxation of whole layers from a shifted start, with no symmetry, in our DFT code, 3 runs (7 to 9 atoms): 17 to 19 s each on 8 vCPUs (AMD EPYC).", "rev-vdW-DF2 relaxation of a clean slab in our DFT code (6 atoms): 7 s on 16 vCPUs (AMD EPYC).", "rev-vdW-DF2 relaxation of whole layers, with the search for lower states, in our DFT code, 3 runs (7 to 9 atoms): 31 to 43 s each on 8 vCPUs (AMD EPYC).", "rev-vdW-DF2 relaxation of whole layers from a shifted start, with no symmetry, in our DFT code, 3 runs (7 to 9 atoms): 19 to 21 s each on 8 vCPUs (AMD EPYC).", "r²SCAN+rVV10 single point of a clean slab, with the search for lower states, in our DFT code (6 atoms): 23 s on 16 vCPUs (AMD EPYC).", "r²SCAN+rVV10 states of a free atom in our DFT code (1 atoms): 332 s on 8 vCPUs (AMD EPYC).", "r²SCAN+rVV10 relaxation of a bulk metal in our DFT code (1 atoms): 8 s on 8 vCPUs (AMD EPYC).", "PBEsol single point of a clean slab, with the search for lower states, in our DFT code (6 atoms): 16 s on 16 vCPUs (AMD EPYC).", "PBEsol states of a free atom in our DFT code (1 atoms): 78 s on 8 vCPUs (AMD EPYC).", "PBEsol relaxation of a bulk metal in our DFT code (1 atoms): 6 s on 8 vCPUs (AMD EPYC).", "rev-vdW-DF2 single point of a clean slab, with the search for lower states, in our DFT code (6 atoms): 17 s on 16 vCPUs (AMD EPYC).", "rev-vdW-DF2 states of a free atom in our DFT code (1 atoms): 164 s on 8 vCPUs (AMD EPYC).", "rev-vdW-DF2 relaxation of a bulk metal in our DFT code (1 atoms): 9 s on 8 vCPUs (AMD EPYC)."]}